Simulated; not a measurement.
{"formula": "LaNb6Sn5", "space_group": "R-3m", "property": "plasma frequency and Fermi velocity", "method": {"name": "r²SCAN", "program": "The DFT code and BoltzTraP2 26.3.1", "known_error": "In our tests on 28 metals, its plasma frequencies missed the measured ones by 13% in the median and were mostly too high, most of all in the magnets Fe and FeSn, at 1.7 and 2.6 times the measured."}, "notes": ["BoltzTraP2 interpolated the bands from 2475 irreducible k-points. The sums over the Fermi surface are at 300 K, without spin–orbit coupling. The plasma frequency is Drude's, unscreened. All electrons are taken to have one mean free path λ, which isn't calculated. Correlations that make electrons heavier are left out."], "structure": {"cell": {"a": 5.846, "c": 52.092}, "sites": [["La", "6c", 0, 0, 0.0902], ["Nb", "18h", 0.16, 0.84, 0.4733], ["Nb", "18h", 0.1665, 0.8335, 0.2871], ["Sn", "6c", 0, 0, 0.029], ["Sn", "6c", 0, 0, 0.1492], ["Sn", "6c", 0, 0, 0.2404], ["Sn", "6c", 0, 0, 0.3333], ["Sn", "6c", 0, 0, 0.4256]], "relaxed_in": "r²SCAN", "starting_structure": "a guess, made by putting other elements into another crystal's structure, and relaxing or resizing it with learned potentials"}, "values": {"plasma_frequency_eV": 1.9, "rms_fermi_velocity_1e5_m_per_s": 2.41, "resistivity_times_mean_free_path_1e-16_ohm_m2": 38.7, "lowest_plasma_frequency_eV": 1.01, "highest_plasma_frequency_eV": 2.21, "resistivity_times_mean_free_path_along_best_axis_1e-16_ohm_m2": 29.2, "resistivity_times_mean_free_path_along_worst_axis_1e-16_ohm_m2": 110}, "ground_state": {"method": "r²SCAN", "program": "dft", "energy_above_hull_meV_per_atom": 0, "magnetic_order": "none"}, "notes_on_the_results": {"notes": ["The plasma frequency is 2.21 eV in the ab plane and 1.01 along c, with a root mean square of 1.90. On their own k-mesh, these sums have 0.51 states per eV and atom at the Fermi level.", "The resistivity times λ is 29.2 × 10⁻¹⁶ Ω m² in the ab plane and 110 along c, with a harmonic mean of 38.7."]}, "run_times": {"this_property": ["r²SCAN single point with band energies, 14 runs (24 atoms, 98 k-points): from 15 s (bands at 49 k-points) to 5.1 min (bands at 825 k-points) on 16 vCPUs, summing to 39 min.", "BoltzTraP2, band interpolation and Boltzmann transport, 6 runs (24 atoms, 10 bands): from 3 s (21 irreducible k-points) to 62 s (2,475 irreducible k-points) on 4 vCPUs (AMD EPYC), summing to 85 s.", "Together these used 11 vCPU-hours."]}}